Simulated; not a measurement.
{"series": "The size of Ag on a site of Ga in crystals with a gap, at the charge 0", "what_changes": "the host", "about": "These values are gathered from the members' own records, and the series may have further members that aren't given here. A pair of members is compared in the methods that have both. The methods disagree on it if two put it in opposite orders, each by more than any stated margin, and it's otherwise too close to tell if one is within that margin. Signs are counted likewise. A percentage is null where the mean size is within the margin. Agreement between methods doesn't show that they're right.", "quantities": [{"quantity": "the relaxation volume, in Å³", "methods_and_checks": ["Plane-wave PAW DFT, from supercells' stresses, with each method on its own lattice. Against measurements, and as a share of their mean size, HSE06 missed the volumes of 12 dopants in Si, Ge, GaAs and diamond by 20% on average, the pressure shifts of 16 levels in Si, Ge, GaAs and InP by 19%, and the traceless dipoles of 6 defects in Si and diamond by 26%, with every clear sign right. Most of those levels' shifts are largely the band's own. No other host was checked, and so no oxide or nitride."], "members": [{"member": "In0.5Ga0.5As ordered in (001) planes", "HSE06": 4.7, "DD-r²SCAN": 4.7, "r²SCAN": 4.7}, {"member": "crystalline InGaZnO4 with Ga and Zn ordered", "HSE06": 6.6, "DD-r²SCAN": 6.5, "r²SCAN": 7.1, "HSEsol": 6.1}, {"member": "wurtzite GaN", "HSE06": 7.4, "DD-r²SCAN": 7.4, "r²SCAN": 7.2, "HSEsol": 6.8}, {"member": "zinc-blende GaAs", "HSE06": 5.7, "DD-r²SCAN": 5.4, "r²SCAN": 5.1}, {"member": "zinc-blende GaP", "HSE06": 4.7, "DD-r²SCAN": 4.4, "r²SCAN": 4.2}, {"member": "β-Ga2O3", "HSE06": 7.0, "DD-r²SCAN": 6.8, "r²SCAN": 7.3}], "agreement": {"margin": 0.7, "all methods": {"on_each_member's_sign": {"agree": 6, "disagree": 0}, "on_each_pair's_order": {"agree": 10, "disagree": 0, "too_close_to_tell": 5}}, "DD-r²SCAN against HSE06": {"on_each_member's_sign": {"agree": 6, "disagree": 0}, "on_each_pair's_order": {"agree": 11, "disagree": 0, "too_close_to_tell": 4}, "mean_difference": -0.15, "mean_absolute_difference_as_percent_of_the_mean_size": 2.5, "mean_absolute_difference_in_changes_between_members_as_percent_of_their_mean_size": 11.7}, "r²SCAN against HSE06": {"on_each_member's_sign": {"agree": 6, "disagree": 0}, "on_each_pair's_order": {"agree": 10, "disagree": 0, "too_close_to_tell": 5}, "mean_difference": -0.0833, "mean_absolute_difference_as_percent_of_the_mean_size": 5.8, "mean_absolute_difference_in_changes_between_members_as_percent_of_their_mean_size": 38.0}, "HSEsol against HSE06": {"on_each_member's_sign": {"agree": 2, "disagree": 0}, "on_each_pair's_order": {"agree": 0, "disagree": 0, "too_close_to_tell": 1}, "mean_difference": -0.55, "mean_absolute_difference_as_percent_of_the_mean_size": 7.9, "mean_absolute_difference_in_changes_between_members_as_percent_of_their_mean_size": 12.5}}}]}